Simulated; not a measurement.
{"title": "Ordered monolayers of R–PO(OH)₂ (R = biphenyl-4-yl) on bare rutile TiO₂(110)", "method": "Plane-wave PAW DFT in VASP 6.6.1, at 0 K with no vibrations. rev-vdW-DF2 relaxed the structures, and r²SCAN+rVV10, optB88-vdW and BEEF-vdW are single points on those. The three vdW-DFs use VASP's recommended PAW datasets at 500 eV, and r²SCAN+rVV10 harder ones at 600 eV. The single points have real-space projectors, a dipole correction and on a metal a finer mesh of k-points than the relaxations. Smearing is Gaussian, of 0.15 eV on a metal and otherwise 0.03, and energies are extrapolated to none. At each density, rigid molecules with extended chains were packed from random starts, the learned potential PET-MAD-S with D3 relaxed and varied the best of those, and DFT relaxed the lowest few. The free molecule is the lowest of up to four conformers, with its chain extended. A second search on the potential began from the lowest arrangements of the heads and their protons that it had found with ethyl tails.", "known_errors": "This kind of calculation missed our marks against measured monolayers, each of which was compared at its measured density, or else at the one with the lowest energy per molecule. For 33 layers the change of work function was off by 0.5 to 0.6 eV (69 to 87%, by the functional), mostly too negative, which is about as poor as guessing one value. Only 8 of those were measured from a clean face, and there rev-vdW-DF2 was off by 0.4 eV (56%). The tilts of 22 were off by 23° (109%), mostly too large. The thicknesses of 13 were off by 18%, and the densities of 18 by 19%, both mostly too small. The energies are unchecked. A second, harder search of 55 random layers found a packing over 0.1 eV lower for 3 of them, by up to 0.3 eV (16%). It moved their changes of work function, which depend strongly on the packing, by about 0.14 eV (12%) on average, and by up to 1.6 eV. Finer k-points moved 16 layers' energies by at most 0.02 eV (0.3% on average). The layer is a perfect crystal with at most three molecules in its cell, on a flat face. So small a cell can space the heads unevenly, which overstates a layer's crowding. A real layer has disordered chains, domains and pinholes, and may rebuild the face, as thiolates do on Cu, Ag and Au by binding adatoms. The search started from the stated form of the head, with acidic protons free to move, so another form may be lower. No barrier to forming the layer, or to its falling apart, was calculated. The energies leave out the entropy that a gas loses on binding, and any solvent, so they don't by themselves say which density forms. ", "face": {"name": "bare rutile TiO₂(110)", "made": "The slab was cut from the bulk crystal, with 3 trilayers, of which the lowest is held. Its back has split water, which stands in for the crystal below. It keeps the lattice constants of r²SCAN+rVV10, and was relaxed again in each layer's own cell.", "caveat": "Binding on this face swings with the number of layers. On the bare slab, split water is bound about 0.1 eV (8%) more strongly than the mean for six and seven layers, and NH₃ within 2% of it. The slab's highest filled level lies in its lower half, about 0.3 eV inside the upper half's gap."}, "molecule": {"formula": "C₁₂H₁₁O₃P", "smiles": "OP(=O)(O)c1ccc(cc1)c1ccccc1", "R": "biphenyl-4-yl"}, "equation": "R–PO(OH)₂ → RPO₃H* + H*", "notation": "* marks what is on the face, and a negative energy is downhill from the clean face and the gas. The H* is on one of the face's anions. A tilt is from the face's normal, and the thickness runs from the clean face's highest atom to each molecule's highest, both other than H, and is averaged over the cell's molecules. The change of work function is that of the vacuum level over the face, against that under the slab. It leaves out band bending.", "layers": [{"molecules_per_nm²": 5.23, "area_per_molecule_Å²": 19.1, "molecules_in_the_cell": 2, "k_points": "3×3", "energy_of_the_equation_per_molecule_eV": {"rev-vdW-DF2": -2.32, "r²SCAN+rVV10": -2.6, "optB88-vdW": -2.75, "BEEF-vdW": -1.25}, "energy_per_area_in_rev-vdW-DF2_eV_per_nm²": -12.1, "change_of_work_function_eV": {"rev-vdW-DF2": -1.79, "r²SCAN+rVV10": -1.8, "optB88-vdW": -1.79, "BEEF-vdW": -1.74}, "tilt_of_each_tail_degrees": [10, 10], "thickness_Å": 11.0, "each_molecule's_bonds_to_the_face_Å": ["none", "O–Ti 2.06, O–Ti 2.09"], "packings_relaxed_with_the_potential": 476, "DFT's_other_packings_above_it_eV_per_molecule": [0.02, 0.02], "notes_on_the_results": {"doubts": ["Not every molecule has a bond to the face, going by distances.", "Protons moved as it relaxed. In each cell the molecules have given 1 to the face, where by the equation they give 2. The values are of the relaxed structure."]}}, {"molecules_per_nm²": 3.49, "area_per_molecule_Å²": 28.7, "molecules_in_the_cell": 2, "k_points": "2×3", "energy_of_the_equation_per_molecule_eV": {"rev-vdW-DF2": -2.98, "r²SCAN+rVV10": -3.27, "optB88-vdW": -3.4, "BEEF-vdW": -2.23}, "energy_per_area_in_rev-vdW-DF2_eV_per_nm²": -10.4, "change_of_work_function_eV": {"rev-vdW-DF2": -1.79, "r²SCAN+rVV10": -1.82, "optB88-vdW": -1.79, "BEEF-vdW": -1.74}, "tilt_of_each_tail_degrees": [39, 37], "thickness_Å": 8.8, "each_molecule's_bonds_to_the_face_Å": ["O–Ti 2.02, O–Ti 2.10", "O–Ti 2.09"], "packings_relaxed_with_the_potential": 480, "DFT's_other_packings_above_it_eV_per_molecule": [0.03, 0.13], "notes_on_the_results": {"doubts": ["Protons moved as it relaxed. In each cell the molecules have given 1 to the face, where by the equation they give 2. The values are of the relaxed structure."]}}, {"molecules_per_nm²": 2.61, "area_per_molecule_Å²": 38.3, "molecules_in_the_cell": 1, "k_points": "3×3", "energy_of_the_equation_per_molecule_eV": {"rev-vdW-DF2": -3.12, "r²SCAN+rVV10": -3.48, "optB88-vdW": -3.54, "BEEF-vdW": -2.4}, "energy_per_area_in_rev-vdW-DF2_eV_per_nm²": -8.2, "change_of_work_function_eV": {"rev-vdW-DF2": -1.22, "r²SCAN+rVV10": -1.23, "optB88-vdW": -1.22, "BEEF-vdW": -1.16}, "tilt_of_each_tail_degrees": [55], "thickness_Å": 6.9, "each_molecule's_bonds_to_the_face_Å": ["O–Ti 1.99, O–Ti 2.09"], "packings_relaxed_with_the_potential": 240, "DFT's_other_packings_above_it_eV_per_molecule": [0.04, 0.05]}], "between_the_densities": {"molecules_per_nm²_with_the_lowest_energy_per_molecule": {"rev-vdW-DF2": 2.61, "r²SCAN+rVV10": 2.61, "optB88-vdW": 2.61, "BEEF-vdW": 2.61}, "one_density_is_within_0.05_eV_of_the_lowest_in_every_method": true, "energy_of_each_added_molecule_eV": {"from 2.61 to 3.49 per nm²": {"rev-vdW-DF2": -2.5, "r²SCAN+rVV10": -2.6, "optB88-vdW": -3.0, "BEEF-vdW": -1.7}, "from 3.49 to 5.23 per nm²": {"rev-vdW-DF2": -1.0, "r²SCAN+rVV10": -1.3, "optB88-vdW": -1.5, "BEEF-vdW": 0.7}}, "note": "An added molecule's energy is a small difference between two layers, which magnifies their errors several times."}, "structure_of_one_layer": {"molecules_per_nm²": 3.49, "cell_Å": [[-8.591, 1.743, 0.0], [1.449, -6.973, 0.0], [0.0, 0.0, 42.0]], "atoms_Å": ["O -8.49 1.58 1.39 held", "H -6.45 -4.73 1.00 held", "O -4.30 0.87 2.00 held", "H -3.32 -5.46 1.43 held", "Ti -4.76 -3.49 3.27 held", "Ti -1.66 -5.23 3.27 held", "O -1.94 0.15 3.27 held", "O -2.82 -3.64 3.27 held", "O -4.30 0.87 4.54 held", "O -8.56 1.72 5.31", "Ti -4.27 0.84 6.58", "Ti -3.54 -2.64 6.52", "O -2.39 -4.22 6.58", "O -0.88 -6.28 6.52", "O -8.58 1.73 7.86", "O -4.21 0.81 8.55", "Ti -8.54 1.64 9.81", "Ti -1.64 -5.33 9.81", "O -1.88 0.11 9.95", "O -2.80 -3.69 9.85", "O -4.23 0.87 11.12", "O -4.66 -3.65 1.39 held", "H -4.07 -2.98 1.00 held", "O -0.47 -4.36 2.00 held", "H -0.94 -3.72 1.43 held", "Ti -2.38 -1.74 3.27 held", "Ti 0.72 -3.49 3.27 held", "O -6.70 -3.33 3.27 held", "O -0.44 -1.90 3.27 held", "O -0.47 -4.36 4.54 held", "O -4.73 -3.51 5.31", "Ti -0.44 -4.37 6.63", "Ti -1.16 -0.88 6.54", "O -0.00 -2.48 6.58", "O -7.10 -2.78 6.53", "O -4.76 -3.47 7.87", "O -0.44 -4.43 8.54", "Ti -4.73 -3.53 9.79", "Ti -7.71 -1.75 9.82", "O -6.72 -3.40 9.85", "O -0.41 -1.96 9.78", "O -0.44 -4.31 11.22", "O -2.28 -1.90 1.39 held", "H -1.69 -1.24 1.00 held", "O -6.68 -0.87 2.00 held", "H -7.15 -0.23 1.43 held", "Ti 0.00 0.00 3.27 held", "Ti -5.49 0.00 3.27 held", "O -4.32 -1.59 3.27 held", "O -5.20 -5.38 3.27 held", "O -6.68 -0.87 4.54 held", "O -2.35 -1.77 5.31", "Ti -6.65 -0.88 6.60", "Ti -5.93 -4.37 6.56", "O -6.21 1.01 6.58", "O -4.71 -1.04 6.52", "O -2.38 -1.74 7.88", "O -6.60 -0.92 8.53", "Ti -2.35 -1.81 9.78", "Ti -5.43 -0.03 10.03", "O -4.26 -1.64 9.96", "O -5.13 -5.41 9.77", "O -6.65 -0.91 11.07", "O -8.32 1.59 11.82", "P -7.63 2.66 12.65", "O -6.46 3.34 11.86", "O -8.66 3.75 13.15", "C -6.90 2.02 14.14", "C -6.35 0.72 14.15", "C -5.62 0.29 15.25", "C -5.41 1.12 16.37", "C -5.99 2.40 16.36", "C -6.72 2.85 15.26", "C -4.58 0.66 17.51", "C -3.91 1.59 18.34", "C -3.11 1.16 19.39", "C -2.95 -0.20 19.65", "C -3.60 -1.13 18.84", "C -4.41 -0.71 17.79", "H -9.38 3.98 12.47", "H -6.47 0.06 13.28", "H -5.17 -0.70 15.21", "H -5.87 3.06 17.22", "H -7.14 3.86 15.26", "H -3.99 2.66 18.12", "H -2.59 1.90 20.00", "H -2.31 -0.53 20.47", "H -3.49 -2.20 19.04", "H -4.94 -1.45 17.18", "O -2.14 -1.99 11.85", "P -2.69 -1.32 13.10", "O -2.69 0.24 13.11", "O -4.18 -1.76 13.33", "C -1.73 -1.83 14.51", "C -1.55 -3.21 14.70", "C -0.83 -3.67 15.80", "C -0.28 -2.77 16.73", "C -0.47 -1.40 16.53", "C -1.19 -0.93 15.43", "C 0.47 -3.27 17.91", "C 0.50 -2.54 19.11", "C 1.19 -3.02 20.23", "C 1.86 -4.25 20.16", "C 1.84 -4.98 18.98", "C 1.16 -4.50 17.86", "H -4.50 -2.50 12.69", "H -1.98 -3.94 14.01", "H -0.72 -4.75 15.95", "H -0.03 -0.68 17.22", "H -1.32 0.15 15.27", "H -0.05 -1.60 19.19", "H 1.19 -2.44 21.15", "H 2.40 -4.62 21.03", "H 2.37 -5.93 18.92", "H 1.17 -5.07 16.93", "H -1.89 -6.38 12.39", "H -0.97 -3.57 11.64"]}, "run_times": ["rev-vdW-DF2 relaxation of a molecule in VASP, with the learned potential PET-MAD-S choosing the steps, 3 runs (27 atoms): 525 to 1,001 s each on 32 vCPUs (AMD EPYC).", "single points of a molecule in VASP, in rev-vdW-DF2, optB88-vdW, BEEF-vdW (27 atoms): 571 s on 32 vCPUs (AMD EPYC).", "single points of a molecule in VASP, in r²SCAN+rVV10 (27 atoms): 366 s on 32 vCPUs (AMD EPYC).", "search over packings with the learned potential PET-MAD-S and D3, 20 runs (68 to 117 atoms): 483 to 1,738 s each on 32 vCPUs (AMD EPYC, Intel Xeon).", "rev-vdW-DF2 relaxation in VASP, with the learned potential PET-MAD-S choosing the steps, 12 runs (63 to 117 atoms): 484 to 2,635 s each on 32 vCPUs (AMD EPYC, Intel Xeon).", "rev-vdW-DF2 relaxation in VASP, with the learned potential PET-MAD-S choosing the steps, 4 runs (42 atoms): 548 to 993 s each on 16 vCPUs (AMD EPYC, Intel Xeon).", "single points in VASP, in rev-vdW-DF2, optB88-vdW, BEEF-vdW, 4 runs (63 to 117 atoms): 548 to 762 s each on 32 vCPUs (AMD EPYC, Intel Xeon).", "single points in VASP, in r²SCAN+rVV10, 6 runs (42 to 117 atoms): 682 to 2,686 s each on 32 vCPUs (AMD EPYC, Intel Xeon).", "single points in VASP, in rev-vdW-DF2, with spin, 3 runs (69 to 117 atoms): 530 to 1,118 s each on 32 vCPUs (AMD EPYC, Intel Xeon).", "single points in VASP, in rev-vdW-DF2, optB88-vdW, BEEF-vdW, 2 runs (42 atoms): 623 to 627 s each on 16 vCPUs (AMD EPYC).", "search over packings with the learned potential PET-MAD-S and D3, 10 runs (55 to 69 atoms): 195 to 695 s each on 16 vCPUs (AMD EPYC, Intel Xeon)."]}